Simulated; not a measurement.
{"series": "Adsorption of the fluoromethanes on Si(100)-(2×1), with one F on each dimer atom", "what_changes": "the number of F", "about": "These values are gathered from the members' own records, and the series may have further members that aren't given here. A pair of members is compared in the methods that have both. The methods disagree on it if two put it in opposite orders, each by more than any stated margin, and it's otherwise too close to tell if one is within that margin. Signs are counted likewise. A percentage is null where the mean size is within the margin. Agreement between methods doesn't show that they're right.", "quantities": [{"quantity": "adsorption energy, in eV", "methods_and_checks": ["Plane-wave PAW DFT, with one adsorbate in a periodic slab's cell. A learned potential proposed the poses, r²SCAN+rVV10 relaxed the best, and the other functionals took its lowest structure, which they relaxed again on metals and left as it was elsewhere, so another form may be lower in them. Each value is for the lowest structure found in which the adsorbate stays whole, counted from the clean slab and the free adsorbate, and is negative for binding. A member that reacted in every start, or in effect in its lowest structure, is missing. Reactions weren't searched for and no barrier was calculated, so a member with no remark on a lower product may be only metastable too. Members can also differ in their cell, as each one's coverage shows, and unlike surfaces in their slab's thickness and in how fully they're ended."], "members": [{"member": "CH4", "note": "0.8 per nm²; no bond to the surface; its class is unchecked against measurements", "r²SCAN+rVV10": -0.13, "rev-vdW-DF2": -0.1, "RPBE-D3": -0.08, "HSE06-D3": -0.12, "ωB97M-V": -0.13}, {"member": "CHF3", "note": "0.8 per nm²; no bond to the surface; its class is unchecked against measurements", "r²SCAN+rVV10": -0.35, "rev-vdW-DF2": -0.24, "RPBE-D3": -0.14, "HSE06-D3": -0.22, "ωB97M-V": -0.33}, {"member": "CF4", "note": "0.8 per nm²; no bond to the surface; its class is unchecked against measurements", "r²SCAN+rVV10": -0.27, "rev-vdW-DF2": -0.17, "RPBE-D3": -0.06, "HSE06-D3": -0.14, "ωB97M-V": -0.25}], "agreement": {"margin": 0.05, "all methods": {"on_each_member's_sign": {"agree": 3, "disagree": 0}, "on_each_pair's_order": {"agree": 2, "disagree": 0, "too_close_to_tell": 1}}, "rev-vdW-DF2 against r²SCAN+rVV10": {"on_each_member's_sign": {"agree": 3, "disagree": 0}, "on_each_pair's_order": {"agree": 3, "disagree": 0}, "mean_difference": 0.08, "mean_absolute_difference_as_percent_of_the_mean_size": 32.0, "mean_absolute_difference_in_changes_between_members_as_percent_of_their_mean_size": 36.4}, "RPBE-D3 against r²SCAN+rVV10": {"on_each_member's_sign": {"agree": 3, "disagree": 0}, "on_each_pair's_order": {"agree": 2, "disagree": 0, "too_close_to_tell": 1}, "mean_difference": 0.157, "mean_absolute_difference_as_percent_of_the_mean_size": 62.7, "mean_absolute_difference_in_changes_between_members_as_percent_of_their_mean_size": 72.7}, "HSE06-D3 against r²SCAN+rVV10": {"on_each_member's_sign": {"agree": 3, "disagree": 0}, "on_each_pair's_order": {"agree": 2, "disagree": 0, "too_close_to_tell": 1}, "mean_difference": 0.09, "mean_absolute_difference_as_percent_of_the_mean_size": 36.0, "mean_absolute_difference_in_changes_between_members_as_percent_of_their_mean_size": 54.5}, "ωB97M-V against r²SCAN+rVV10": {"on_each_member's_sign": {"agree": 3, "disagree": 0}, "on_each_pair's_order": {"agree": 3, "disagree": 0}, "mean_difference": 0.0133, "mean_absolute_difference_as_percent_of_the_mean_size": 5.3, "mean_absolute_difference_in_changes_between_members_as_percent_of_their_mean_size": 9.1}}}]}